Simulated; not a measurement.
{"series": "Ir clusters on hydroxylated α-Al₂O₃(0001), with 15.3 bridging OH per nm²", "what_changes": "the number of atoms", "about": "These values are gathered from the members' own records, and the series may have further members that aren't given here. A pair of members is compared in the methods that have both. The methods disagree on it if two put it in opposite orders, each by more than any stated margin, and it's otherwise too close to tell if one is within that margin. Signs are counted likewise. A percentage is null where the mean size is within the margin. Agreement between methods doesn't show that they're right.", "quantities": [{"quantity": "binding of the last atom, against a lone adatom, in eV", "methods_and_checks": ["Slab DFT in our DFT code, on the lowest flat and heaped clusters that a search with learned potentials and DFT found. Each semilocal method relaxed those, and any hybrid's or VASP's values are single points. A positive binding is a gain. One that breaks or much stretches a bond of the slab counts as reacted, and is used only where no other was found, or where most clusters react. A cluster is heaped if an atom sits on top of others, or stands over 1.2 Å above one and clearly further from the slab, so an upright one counts. Any other is called flat, and can be tilted, puckered or even three-dimensional. Either may be a saddle. This method missed our own marks against measurements. In r²SCAN+rVV10, dimers' binding on metals had a median error of 47% (0.09 eV; always guessing the measured median gives 34%), too strong in 6 of 14, with the right sign in 10 of 11 changes over 0.1 eV. Lone atoms' binding, nearly all on metals, had a median error of 26% (0.53 eV; always guessing the measured median gives 15%), too strong in 21 of 26, with the right sign in 48 of 62 changes over 0.1 eV. Whether the flat cluster of six is the lower gave the observed wetting in 50 of 59 pairs, and wrongly said 'wets' in 9 and 'does not wet' in 0, while guessing that metals alone are wetted gets 50. No nitride, silica or passivated face was among these. The search can miss a form's lowest cluster, and the slab, its mesh or a sheet's cell can be too small. A search of twice the effort from another seed, on 25 random pairs whose surface mostly stays intact, ended over 0.1 eV lower for 8 of 129 structures and as much higher for 1 (by at most 1.2 eV, or 11% of that one's binding against free atoms). It found 6 forms that the first hadn't, and missed 3. With a denser mesh (and a metal one layer thicker) or a wider sheet, the binding per atom of 12 clusters of four against free atoms moved by at most 0.09 eV (2%). Heaped less flat moved by at most 0.11 eV (10% of its mean size), but for one case whose new search missed the lowest heap, by 2.0 eV."], "members": [{"member": "2 atoms", "note": "Its own record lists doubts.", "r²SCAN+rVV10": 3.28, "PBEsol": 3.64, "rev-vdW-DF2": 3.42, "HSE06+D3(BJ)": 2.78}, {"member": "3 atoms", "note": "Its flat form's atoms differ in height by 1.0 Å, so that form isn't a level layer. Its own record lists doubts.", "r²SCAN+rVV10": 3.38, "PBEsol": 3.67, "rev-vdW-DF2": 3.28}, {"member": "4 atoms", "note": "Its flat form's atoms differ in height by 1.1 Å, so that form isn't a level layer. Its own record lists doubts.", "r²SCAN+rVV10": 3.96, "PBEsol": 4.67, "rev-vdW-DF2": 4.29}, {"member": "5 atoms", "note": "Its flat form's atoms differ in height by 1.0 Å, so that form isn't a level layer. Its own record lists doubts.", "r²SCAN+rVV10": 3.31, "PBEsol": 3.75, "rev-vdW-DF2": 3.36}, {"member": "6 atoms", "note": "Its own record lists doubts.", "r²SCAN+rVV10": 4.51, "PBEsol": 5.14, "rev-vdW-DF2": 4.86}], "agreement": {"margin": 0.05, "all methods": {"on_each_member's_sign": {"agree": 5, "disagree": 0}, "on_each_pair's_order": {"agree": 7, "disagree": 3}}, "PBEsol against r²SCAN+rVV10": {"on_each_member's_sign": {"agree": 5, "disagree": 0}, "on_each_pair's_order": {"agree": 7, "disagree": 1, "too_close_to_tell": 2}, "mean_difference": 0.486, "mean_absolute_difference_as_percent_of_the_mean_size": 13.2, "mean_absolute_difference_in_changes_between_members_as_percent_of_their_mean_size": 35.7}, "rev-vdW-DF2 against r²SCAN+rVV10": {"on_each_member's_sign": {"agree": 5, "disagree": 0}, "on_each_pair's_order": {"agree": 7, "disagree": 2, "too_close_to_tell": 1}, "mean_difference": 0.154, "mean_absolute_difference_as_percent_of_the_mean_size": 5.3, "mean_absolute_difference_in_changes_between_members_as_percent_of_their_mean_size": 37.9}}}, {"quantity": "energy per atom over the bulk metal, in eV", "methods_and_checks": ["Slab DFT in our DFT code, on the lowest flat and heaped clusters that a search with learned potentials and DFT found. Each semilocal method relaxed those, and any hybrid's or VASP's values are single points. A positive binding is a gain. One that breaks or much stretches a bond of the slab counts as reacted, and is used only where no other was found, or where most clusters react. A cluster is heaped if an atom sits on top of others, or stands over 1.2 Å above one and clearly further from the slab, so an upright one counts. Any other is called flat, and can be tilted, puckered or even three-dimensional. Either may be a saddle. This method missed our own marks against measurements. In r²SCAN+rVV10, dimers' binding on metals had a median error of 47% (0.09 eV; always guessing the measured median gives 34%), too strong in 6 of 14, with the right sign in 10 of 11 changes over 0.1 eV. Lone atoms' binding, nearly all on metals, had a median error of 26% (0.53 eV; always guessing the measured median gives 15%), too strong in 21 of 26, with the right sign in 48 of 62 changes over 0.1 eV. Whether the flat cluster of six is the lower gave the observed wetting in 50 of 59 pairs, and wrongly said 'wets' in 9 and 'does not wet' in 0, while guessing that metals alone are wetted gets 50. No nitride, silica or passivated face was among these. The search can miss a form's lowest cluster, and the slab, its mesh or a sheet's cell can be too small. A search of twice the effort from another seed, on 25 random pairs whose surface mostly stays intact, ended over 0.1 eV lower for 8 of 129 structures and as much higher for 1 (by at most 1.2 eV, or 11% of that one's binding against free atoms). It found 6 forms that the first hadn't, and missed 3. With a denser mesh (and a metal one layer thicker) or a wider sheet, the binding per atom of 12 clusters of four against free atoms moved by at most 0.09 eV (2%). Heaped less flat moved by at most 0.11 eV (10% of its mean size), but for one case whose new search missed the lowest heap, by 2.0 eV."], "members": [{"member": "2 atoms", "note": "Its own record lists doubts.", "r²SCAN+rVV10": 4.54, "PBEsol": 4.81, "rev-vdW-DF2": 4.42}, {"member": "3 atoms", "note": "Its flat form's atoms differ in height by 1.0 Å, so that form isn't a level layer. Its own record lists doubts.", "r²SCAN+rVV10": 3.96, "PBEsol": 4.19, "rev-vdW-DF2": 3.9}, {"member": "4 atoms", "note": "Its flat form's atoms differ in height by 1.1 Å, so that form isn't a level layer. Its own record lists doubts.", "r²SCAN+rVV10": 3.52, "PBEsol": 3.64, "rev-vdW-DF2": 3.38}, {"member": "5 atoms", "note": "Its flat form's atoms differ in height by 1.0 Å, so that form isn't a level layer. Its own record lists doubts.", "r²SCAN+rVV10": 3.39, "PBEsol": 3.48, "rev-vdW-DF2": 3.26}, {"member": "6 atoms", "note": "Its own record lists doubts.", "r²SCAN+rVV10": 3.1, "PBEsol": 3.15, "rev-vdW-DF2": 2.93}], "agreement": {"margin": 0.04, "all methods": {"on_each_member's_sign": {"agree": 5, "disagree": 0}, "on_each_pair's_order": {"agree": 10, "disagree": 0}}, "PBEsol against r²SCAN+rVV10": {"on_each_member's_sign": {"agree": 5, "disagree": 0}, "on_each_pair's_order": {"agree": 10, "disagree": 0}, "mean_difference": 0.152, "mean_absolute_difference_as_percent_of_the_mean_size": 4.1, "mean_absolute_difference_in_changes_between_members_as_percent_of_their_mean_size": 16.8}, "rev-vdW-DF2 against r²SCAN+rVV10": {"on_each_member's_sign": {"agree": 5, "disagree": 0}, "on_each_pair's_order": {"agree": 10, "disagree": 0}, "mean_difference": -0.124, "mean_absolute_difference_as_percent_of_the_mean_size": 3.3, "mean_absolute_difference_in_changes_between_members_as_percent_of_their_mean_size": 7.0}}}, {"quantity": "heaped less flat, for the whole cluster (positive if flat is lower), in eV", "methods_and_checks": ["Slab DFT in our DFT code, on the lowest flat and heaped clusters that a search with learned potentials and DFT found. Each semilocal method relaxed those, and any hybrid's or VASP's values are single points. A positive binding is a gain. One that breaks or much stretches a bond of the slab counts as reacted, and is used only where no other was found, or where most clusters react. A cluster is heaped if an atom sits on top of others, or stands over 1.2 Å above one and clearly further from the slab, so an upright one counts. Any other is called flat, and can be tilted, puckered or even three-dimensional. Either may be a saddle. This method missed our own marks against measurements. In r²SCAN+rVV10, dimers' binding on metals had a median error of 47% (0.09 eV; always guessing the measured median gives 34%), too strong in 6 of 14, with the right sign in 10 of 11 changes over 0.1 eV. Lone atoms' binding, nearly all on metals, had a median error of 26% (0.53 eV; always guessing the measured median gives 15%), too strong in 21 of 26, with the right sign in 48 of 62 changes over 0.1 eV. Whether the flat cluster of six is the lower gave the observed wetting in 50 of 59 pairs, and wrongly said 'wets' in 9 and 'does not wet' in 0, while guessing that metals alone are wetted gets 50. No nitride, silica or passivated face was among these. The search can miss a form's lowest cluster, and the slab, its mesh or a sheet's cell can be too small. A search of twice the effort from another seed, on 25 random pairs whose surface mostly stays intact, ended over 0.1 eV lower for 8 of 129 structures and as much higher for 1 (by at most 1.2 eV, or 11% of that one's binding against free atoms). It found 6 forms that the first hadn't, and missed 3. With a denser mesh (and a metal one layer thicker) or a wider sheet, the binding per atom of 12 clusters of four against free atoms moved by at most 0.09 eV (2%). Heaped less flat moved by at most 0.11 eV (10% of its mean size), but for one case whose new search missed the lowest heap, by 2.0 eV."], "members": [{"member": "3 atoms", "note": "Its flat form's atoms differ in height by 1.0 Å, so that form isn't a level layer. Its own record lists doubts.", "r²SCAN+rVV10": -0.76, "PBEsol": -0.56, "rev-vdW-DF2": -0.51}, {"member": "4 atoms", "note": "Its flat form's atoms differ in height by 1.1 Å, so that form isn't a level layer. Its own record lists doubts.", "r²SCAN+rVV10": -0.67, "PBEsol": -0.72, "rev-vdW-DF2": -0.74, "HSE06+D3(BJ)": -0.68}, {"member": "5 atoms", "note": "Its flat form's atoms differ in height by 1.0 Å, so that form isn't a level layer. Its own record lists doubts.", "r²SCAN+rVV10": -1.5, "PBEsol": -1.4, "rev-vdW-DF2": -1.21}], "agreement": {"margin": 0.05, "all methods": {"on_each_member's_sign": {"agree": 3, "disagree": 0}, "on_each_pair's_order": {"agree": 2, "disagree": 1}}, "PBEsol against r²SCAN+rVV10": {"on_each_member's_sign": {"agree": 3, "disagree": 0}, "on_each_pair's_order": {"agree": 2, "disagree": 1}, "mean_difference": 0.0833, "mean_absolute_difference_as_percent_of_the_mean_size": 11.9, "mean_absolute_difference_in_changes_between_members_as_percent_of_their_mean_size": 30.1}, "rev-vdW-DF2 against r²SCAN+rVV10": {"on_each_member's_sign": {"agree": 3, "disagree": 0}, "on_each_pair's_order": {"agree": 2, "disagree": 1}, "mean_difference": 0.157, "mean_absolute_difference_as_percent_of_the_mean_size": 20.8, "mean_absolute_difference_in_changes_between_members_as_percent_of_their_mean_size": 43.4}}}]}